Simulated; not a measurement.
{"property": "energy of slip along a plane", "host": "CaF2", "host_structure": "fluorite-type", "slip": "slip by 1/2[1 -1 0] on (1 1 1), between its closer planes", "series": ["The slip by 1/2[1 -1 0] on (1 1 1), between its closer planes in fluorite-type crystals", "Slip in fluorite-type CaF2"], "definition": "It's the generalised stacking-fault energy: the excess over the perfect crystal, for each unit of area, as the crystal above a plane slips on that below. Its highest value is the unstable fault energy, and isn't a dislocation's Peierls barrier. On the straight path the atoms and the cell relax only along the normal. Its second half mirrors its first. On the free path they also relax sideways, at right angles to the vector. No atom relaxes along the vector, and the plane keeps its smallest cell, so a lower route may exist. Where the plane has unlike gaps between its layers of atoms, the curve is for one of them, which the structure shows.", "method": "r²SCAN, with plane waves and PAW, in a leaning periodic cell of 21 atoms with no vacuum, and one slip plane in its 22 Å. The learned potential PET-MAD mapped 143 shifts, up to 1.4 Å to either side of the straight path. Its lowest route gave the free path's starts. The plane waves faded out smoothly about a cutoff of 570 eV, with Gaussian smearing of 0.05 eV, and energies are taken to zero width. It was relaxed on 7×7×1 k-points, and its energy is on 12×12×1. The DFT code's search for lower electronic states ran on each final structure, and included magnetic ones. HSE06, PBEsol and LDA repeated the highest points as single points on r²SCAN's structures, at 510, 510 and 510 eV. The structures were scaled by 0.997 for PBEsol and 0.979 for LDA, which brings the pure host to that functional's own volume. HSE06 took the coarser mesh, and its energies add r²SCAN's change from that to the finer one. There is no spin–orbit coupling, and no vibration or temperature. Neighbours are listed out to 2.87 Å, or to 1.22 times the nearest one's distance if that is more.", "known_errors": "The energy of slip hasn't been checked against measurements. Cells half as long again moved six curves' tops by 0.3% on average. A search on a wider grid, with about four times the points, found no lower unbroken path for any of 20 curves drawn at random.", "doubts": ["Some of these results are doubtful; see the notes after them."], "geometry_r2SCAN": {"vector_in_the_printed_cells_ang": [1.923, -3.33, 0.0], "its_length_ang": 3.846, "gap_between_the_atomic_planes_ang": 0.785}, "straight_path": {"highest_energy_mJ_per_m2": {"r2SCAN": 2424, "HSE06": 2264, "PBEsol": 2227, "LDA": 2583}, "agreement": "The methods agree on the sign. They span 356, or 15% of their mean size.", "its_share_of_the_vector": 0.5, "steepest_slope_r2SCAN_GPa": 23.3, "curve_r2SCAN": {"share_of_the_vector": [0.071, 0.143, 0.214, 0.286, 0.357, 0.429, 0.5], "energy_mJ_per_m2": [190, 709, 1333, 1830, 2166, 2361, 2424], "restoring_stress_GPa": [13.61, 22.63, 21.02, 15.07, 9.58, 4.67, 0.0], "expansion_along_the_normal_ang": [0.05, 0.2, 0.46, 0.72, 0.9, 1.0, 1.03], "gap_on_the_mesh_eV": [8.02, 7.39, 6.15, 5.04, 4.32, 3.92, 3.79], "shortest_distance_across_the_plane_ang": ["Ca–F 2.16", "Ca–F 2.04", "Ca–F 2.00", "Ca–F 1.99", "Ca–F 1.99", "Ca–F 1.99", "Ca–F 1.99"]}, "at_the_highest_point_r2SCAN": {"on_the_coarser_mesh_mJ_per_m2": 2424, "nearest_inequivalent_atoms": [{"element": "F", "height_ang": -3.14, "neighbours_ang": "1 Ca at 2.320, 3 Ca at 2.393, 6 F at 2.725", "bader_charge_e": -0.85}, {"element": "F", "height_ang": -1.56, "neighbours_ang": "3 Ca at 2.340, 1 Ca at 2.474, 1 F at 2.630, 3 F at 2.726", "bader_charge_e": -0.85}, {"element": "Ca", "height_ang": -0.82, "neighbours_ang": "1 F at 1.985, 1 F at 2.320, 3 F at 2.340", "bader_charge_e": 1.66}, {"element": "F", "height_ang": 0.82, "neighbours_ang": "1 Ca at 1.985, 1 Ca at 2.389, 1 F at 2.630, 3 F at 2.807", "bader_charge_e": -0.81}, {"element": "F", "height_ang": 2.54, "neighbours_ang": "3 Ca at 2.320, 3 F at 2.710, 3 F at 2.807", "bader_charge_e": -0.85}, {"element": "Ca", "height_ang": 3.21, "neighbours_ang": "3 F at 2.320, 4 F at 2.389, 1 F at 2.456", "bader_charge_e": 1.7}], "cell_ang": [[3.846, 0.0, 0.0], [1.923, 3.33, 0.0], [-0.961, -0.555, 23.011]], "atoms_ang": ["F 1.923 1.110 0.440", "F 0.000 0.000 2.025", "Ca 1.923 1.110 2.712", "F 3.846 2.220 3.594", "F 1.923 1.110 5.179", "Ca 3.846 2.220 5.866", "F 0.000 0.000 6.757", "F 3.846 2.220 8.340", "Ca 0.000 0.000 9.077", "F 4.807 2.775 10.723", "F 2.884 1.665 12.440", "Ca 4.807 2.775 13.112", "F 0.961 0.555 13.995", "F 4.807 2.775 15.568", "Ca 0.961 0.555 16.259", "F 2.884 1.665 17.142", "F 0.961 0.555 18.727", "Ca 2.884 1.665 19.414", "F 4.807 2.775 20.297", "F 2.884 1.665 21.881", "Ca 4.807 2.775 22.569"]}}, "free_path": "It leapt 4.5 Å sideways between two points, past a ridge that wasn't calculated, so it gives no barrier.", "perfect_crystal_r2SCAN": {"space_group": "Fm-3m (225)", "unstrained_cell_to_which_the_indices_refer": {"a_ang": 5.438, "b_ang": 5.438, "c_ang": 5.438, "alpha": 90.0, "beta": 90.0, "gamma": 90.0}, "bulk_modulus_at_fixed_shape_and_sites_GPa": 89, "unstrained_gap_eV": 8.03, "atoms": [{"element": "F", "neighbours_ang": "4 Ca at 2.355, 6 F at 2.719", "bader_charge_e": -0.85}, {"element": "Ca", "neighbours_ang": "8 F at 2.355", "bader_charge_e": 1.69}]}, "notes_on_the_results": {"doubts": ["Bonds far from the fault changed by up to 0.11 Å (5%), so the crystal is soft or unstable, and the energy depends on the cell's height."]}, "run_times": ["r²SCAN relaxation of the perfect crystal, in the DFT code (3 atoms): 9 s on 8 vCPUs (AMD EPYC).", "a search of paths of slip on the learned potential PET-MAD (12 atoms): 30 s on 16 vCPUs (Intel Xeon).", "r²SCAN single points of the perfect crystal, in the DFT code (21 atoms): 147 s on 8 vCPUs (Intel Xeon).", "r²SCAN relaxations and single points along a slip, in the DFT code, 4 runs (21 atoms): 243 to 3,003 s each on 16 vCPUs (AMD EPYC 9755, Intel Xeon, Intel Xeon 6975P-C).", "HSE06 single points on r²SCAN's structures, in the DFT code (21 atoms): 515 s on 16 vCPUs (AMD EPYC 9755).", "PBEsol search for the perfect crystal's volume, in the DFT code (3 atoms): 5 s on 8 vCPUs (Intel Xeon).", "PBEsol single points on r²SCAN's structures, in the DFT code (21 atoms): 92 s on 16 vCPUs (AMD EPYC 9755).", "LDA search for the perfect crystal's volume, in the DFT code (3 atoms): 4 s on 8 vCPUs (Intel Xeon).", "LDA single points on r²SCAN's structures, in the DFT code (21 atoms): 145 s on 16 vCPUs (AMD EPYC 9755)."]}